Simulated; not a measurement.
{"series": "Ni clusters on bare AlN(10-10)", "what_changes": "the number of atoms", "about": "These values are gathered from the members' own records, and the series may have further members that aren't given here. A pair of members is compared in the methods that have both. The methods disagree on it if two put it in opposite orders, each by more than any stated margin, and it's otherwise too close to tell if one is within that margin. Signs are counted likewise. A percentage is null where the mean size is within the margin. Agreement between methods doesn't show that they're right.", "quantities": [{"quantity": "binding of the last atom, against a lone adatom, in eV", "methods_and_checks": ["Slab DFT in our DFT code, on the lowest flat and heaped clusters that a search with learned potentials and DFT found. Each semilocal method relaxed those, and any hybrid's or VASP's values are single points. A positive binding is a gain. One that breaks or much stretches a bond of the slab counts as reacted, and is used only where no other was found, or where most clusters react. A cluster is heaped if an atom sits on top of others, or stands over 1.2 Å above one and clearly further from the slab, so an upright one counts. Any other is called flat, and can be tilted, puckered or even three-dimensional. Either may be a saddle. This method missed our own marks against measurements. In r²SCAN+rVV10, dimers' binding on metals had a median error of 47% (0.09 eV; always guessing the measured median gives 34%), too strong in 6 of 14, with the right sign in 10 of 11 changes over 0.1 eV. Lone atoms' binding, nearly all on metals, had a median error of 26% (0.53 eV; always guessing the measured median gives 15%), too strong in 21 of 26, with the right sign in 48 of 62 changes over 0.1 eV. Whether the flat cluster of six is the lower gave the observed wetting in 50 of 59 pairs, and wrongly said 'wets' in 9 and 'does not wet' in 0, while guessing that metals alone are wetted gets 50. No nitride, silica or passivated face was among these. The search can miss a form's lowest cluster, and the slab, its mesh or a sheet's cell can be too small. A search of twice the effort from another seed, on 25 random pairs whose surface mostly stays intact, ended over 0.1 eV lower for 8 of 129 structures and as much higher for 1 (by at most 1.2 eV, or 11% of that one's binding against free atoms). It found 6 forms that the first hadn't, and missed 3. With a denser mesh (and a metal one layer thicker) or a wider sheet, the binding per atom of 12 clusters of four against free atoms moved by at most 0.09 eV (2%). Heaped less flat moved by at most 0.11 eV (10% of its mean size), but for one case whose new search missed the lowest heap, by 2.0 eV."], "members": [{"member": "2 atoms", "note": "In rev-vdW-DF2 its lone adatom is another, from a wider search. Its own record lists doubts.", "r²SCAN+rVV10": 1.22, "PBEsol": 1.11, "rev-vdW-DF2": 0.98, "HSE06+D3(BJ)": 1.07}, {"member": "3 atoms", "note": "In rev-vdW-DF2 its lone adatom is another, from a wider search. Its own record lists doubts.", "r²SCAN+rVV10": 0.88, "PBEsol": 1.18, "rev-vdW-DF2": 0.99}, {"member": "4 atoms", "note": "Its flat form's atoms differ in height by 0.8 Å, so that form isn't a level layer. In rev-vdW-DF2 its lone adatom is another, from a wider search. Its own record lists doubts.", "r²SCAN+rVV10": 0.85, "PBEsol": 1.06, "rev-vdW-DF2": 0.82}, {"member": "5 atoms", "note": "In rev-vdW-DF2 its lone adatom is another, from a wider search. Its own record lists doubts.", "r²SCAN+rVV10": 1.44, "PBEsol": 1.28, "rev-vdW-DF2": 1.21}, {"member": "6 atoms", "note": "In rev-vdW-DF2 its lone adatom is another, from a wider search. Its own record lists doubts.", "r²SCAN+rVV10": 0.77, "PBEsol": 1.04, "rev-vdW-DF2": 0.88}], "agreement": {"margin": 0.05, "all methods": {"on_each_member's_sign": {"agree": 5, "disagree": 0}, "on_each_pair's_order": {"agree": 6, "disagree": 2, "too_close_to_tell": 2}}, "PBEsol against r²SCAN+rVV10": {"on_each_member's_sign": {"agree": 5, "disagree": 0}, "on_each_pair's_order": {"agree": 6, "disagree": 1, "too_close_to_tell": 3}, "mean_difference": 0.102, "mean_absolute_difference_as_percent_of_the_mean_size": 20.3, "mean_absolute_difference_in_changes_between_members_as_percent_of_their_mean_size": 76.0}, "rev-vdW-DF2 against r²SCAN+rVV10": {"on_each_member's_sign": {"agree": 5, "disagree": 0}, "on_each_pair's_order": {"agree": 7, "disagree": 1, "too_close_to_tell": 2}, "mean_difference": -0.056, "mean_absolute_difference_as_percent_of_the_mean_size": 14.0, "mean_absolute_difference_in_changes_between_members_as_percent_of_their_mean_size": 60.8}}}, {"quantity": "energy per atom over the bulk metal, in eV", "methods_and_checks": ["Slab DFT in our DFT code, on the lowest flat and heaped clusters that a search with learned potentials and DFT found. Each semilocal method relaxed those, and any hybrid's or VASP's values are single points. A positive binding is a gain. One that breaks or much stretches a bond of the slab counts as reacted, and is used only where no other was found, or where most clusters react. A cluster is heaped if an atom sits on top of others, or stands over 1.2 Å above one and clearly further from the slab, so an upright one counts. Any other is called flat, and can be tilted, puckered or even three-dimensional. Either may be a saddle. This method missed our own marks against measurements. In r²SCAN+rVV10, dimers' binding on metals had a median error of 47% (0.09 eV; always guessing the measured median gives 34%), too strong in 6 of 14, with the right sign in 10 of 11 changes over 0.1 eV. Lone atoms' binding, nearly all on metals, had a median error of 26% (0.53 eV; always guessing the measured median gives 15%), too strong in 21 of 26, with the right sign in 48 of 62 changes over 0.1 eV. Whether the flat cluster of six is the lower gave the observed wetting in 50 of 59 pairs, and wrongly said 'wets' in 9 and 'does not wet' in 0, while guessing that metals alone are wetted gets 50. No nitride, silica or passivated face was among these. The search can miss a form's lowest cluster, and the slab, its mesh or a sheet's cell can be too small. A search of twice the effort from another seed, on 25 random pairs whose surface mostly stays intact, ended over 0.1 eV lower for 8 of 129 structures and as much higher for 1 (by at most 1.2 eV, or 11% of that one's binding against free atoms). It found 6 forms that the first hadn't, and missed 3. With a denser mesh (and a metal one layer thicker) or a wider sheet, the binding per atom of 12 clusters of four against free atoms moved by at most 0.09 eV (2%). Heaped less flat moved by at most 0.11 eV (10% of its mean size), but for one case whose new search missed the lowest heap, by 2.0 eV."], "members": [{"member": "2 atoms", "note": "In rev-vdW-DF2 its lone adatom is another, from a wider search. Its own record lists doubts.", "r²SCAN+rVV10": 1.4, "PBEsol": 1.57, "rev-vdW-DF2": 1.37}, {"member": "3 atoms", "note": "In rev-vdW-DF2 its lone adatom is another, from a wider search. Its own record lists doubts.", "r²SCAN+rVV10": 1.31, "PBEsol": 1.36, "rev-vdW-DF2": 1.21}, {"member": "4 atoms", "note": "Its flat form's atoms differ in height by 0.8 Å, so that form isn't a level layer. In rev-vdW-DF2 its lone adatom is another, from a wider search. Its own record lists doubts.", "r²SCAN+rVV10": 1.27, "PBEsol": 1.28, "rev-vdW-DF2": 1.17}, {"member": "5 atoms", "note": "In rev-vdW-DF2 its lone adatom is another, from a wider search. Its own record lists doubts.", "r²SCAN+rVV10": 1.13, "PBEsol": 1.2, "rev-vdW-DF2": 1.07}, {"member": "6 atoms", "note": "In rev-vdW-DF2 its lone adatom is another, from a wider search. Its own record lists doubts.", "r²SCAN+rVV10": 1.15, "PBEsol": 1.18, "rev-vdW-DF2": 1.05}], "agreement": {"margin": 0.04, "all methods": {"on_each_member's_sign": {"agree": 5, "disagree": 0}, "on_each_pair's_order": {"agree": 8, "disagree": 0, "too_close_to_tell": 2}}, "PBEsol against r²SCAN+rVV10": {"on_each_member's_sign": {"agree": 5, "disagree": 0}, "on_each_pair's_order": {"agree": 8, "disagree": 0, "too_close_to_tell": 2}, "mean_difference": 0.066, "mean_absolute_difference_as_percent_of_the_mean_size": 5.3, "mean_absolute_difference_in_changes_between_members_as_percent_of_their_mean_size": 51.4}, "rev-vdW-DF2 against r²SCAN+rVV10": {"on_each_member's_sign": {"agree": 5, "disagree": 0}, "on_each_pair's_order": {"agree": 8, "disagree": 0, "too_close_to_tell": 2}, "mean_difference": -0.078, "mean_absolute_difference_as_percent_of_the_mean_size": 6.2, "mean_absolute_difference_in_changes_between_members_as_percent_of_their_mean_size": 25.7}}}, {"quantity": "heaped less flat, for the whole cluster (positive if flat is lower), in eV", "methods_and_checks": ["Slab DFT in our DFT code, on the lowest flat and heaped clusters that a search with learned potentials and DFT found. Each semilocal method relaxed those, and any hybrid's or VASP's values are single points. A positive binding is a gain. One that breaks or much stretches a bond of the slab counts as reacted, and is used only where no other was found, or where most clusters react. A cluster is heaped if an atom sits on top of others, or stands over 1.2 Å above one and clearly further from the slab, so an upright one counts. Any other is called flat, and can be tilted, puckered or even three-dimensional. Either may be a saddle. This method missed our own marks against measurements. In r²SCAN+rVV10, dimers' binding on metals had a median error of 47% (0.09 eV; always guessing the measured median gives 34%), too strong in 6 of 14, with the right sign in 10 of 11 changes over 0.1 eV. Lone atoms' binding, nearly all on metals, had a median error of 26% (0.53 eV; always guessing the measured median gives 15%), too strong in 21 of 26, with the right sign in 48 of 62 changes over 0.1 eV. Whether the flat cluster of six is the lower gave the observed wetting in 50 of 59 pairs, and wrongly said 'wets' in 9 and 'does not wet' in 0, while guessing that metals alone are wetted gets 50. No nitride, silica or passivated face was among these. The search can miss a form's lowest cluster, and the slab, its mesh or a sheet's cell can be too small. A search of twice the effort from another seed, on 25 random pairs whose surface mostly stays intact, ended over 0.1 eV lower for 8 of 129 structures and as much higher for 1 (by at most 1.2 eV, or 11% of that one's binding against free atoms). It found 6 forms that the first hadn't, and missed 3. With a denser mesh (and a metal one layer thicker) or a wider sheet, the binding per atom of 12 clusters of four against free atoms moved by at most 0.09 eV (2%). Heaped less flat moved by at most 0.11 eV (10% of its mean size), but for one case whose new search missed the lowest heap, by 2.0 eV."], "members": [{"member": "3 atoms", "note": "In rev-vdW-DF2 its lone adatom is another, from a wider search. Its own record lists doubts.", "r²SCAN+rVV10": 0.9}, {"member": "4 atoms", "note": "Its flat form's atoms differ in height by 0.8 Å, so that form isn't a level layer. In rev-vdW-DF2 its lone adatom is another, from a wider search. Its own record lists doubts.", "r²SCAN+rVV10": 0.07, "PBEsol": -0.05, "rev-vdW-DF2": -0.05, "HSE06+D3(BJ)": 0.11}, {"member": "5 atoms", "note": "In rev-vdW-DF2 its lone adatom is another, from a wider search. Its own record lists doubts.", "r²SCAN+rVV10": 0.63, "PBEsol": 0.23, "rev-vdW-DF2": 0.24}, {"member": "6 atoms", "note": "In rev-vdW-DF2 its lone adatom is another, from a wider search. Its own record lists doubts.", "r²SCAN+rVV10": 0.09, "PBEsol": 0.1, "rev-vdW-DF2": 0.06, "HSE06+D3(BJ)": 0.61}], "agreement": {"margin": 0.05, "all methods": {"on_each_member's_sign": {"agree": 2, "disagree": 0, "too_close_to_tell": 1}, "on_each_pair's_order": {"agree": 2, "disagree": 0, "too_close_to_tell": 1}}, "PBEsol against r²SCAN+rVV10": {"on_each_member's_sign": {"agree": 2, "disagree": 0, "too_close_to_tell": 1}, "on_each_pair's_order": {"agree": 2, "disagree": 0, "too_close_to_tell": 1}, "mean_difference": -0.17, "mean_absolute_difference_as_percent_of_the_mean_size": 67.1, "mean_absolute_difference_in_changes_between_members_as_percent_of_their_mean_size": 73.2}, "rev-vdW-DF2 against r²SCAN+rVV10": {"on_each_member's_sign": {"agree": 2, "disagree": 0, "too_close_to_tell": 1}, "on_each_pair's_order": {"agree": 2, "disagree": 0, "too_close_to_tell": 1}, "mean_difference": -0.18, "mean_absolute_difference_as_percent_of_the_mean_size": 68.4, "mean_absolute_difference_in_changes_between_members_as_percent_of_their_mean_size": 64.3}, "HSE06+D3(BJ) against r²SCAN+rVV10": {"on_each_member's_sign": {"agree": 2, "disagree": 0}, "on_each_pair's_order": {"agree": 0, "disagree": 0, "too_close_to_tell": 1}, "mean_difference": 0.28, "mean_absolute_difference_as_percent_of_the_mean_size": 350.0, "mean_absolute_difference_in_changes_between_members_as_percent_of_their_mean_size": null}}}]}